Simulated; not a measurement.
{"formula": "Ti3PtAl2N", "space_group": "Fd-3m", "property": "Bader charges", "method": {"name": "r²SCAN, with Bader's analysis of the density", "program": "our DFT code", "known_error": "In our tests on over 100 crystals, our DFT code's and VASP's mean charges of an element differed by 0.01 e in the median, and by about 0.3 e at most, in perchlorates, where our DFT code's match a calculation with all the electrons."}, "notes": ["A Bader charge is not an oxidation state: in a salt it's usually smaller, and in an alloy it also counts how the atoms share the space.", "Our own script averages the atoms' charges, and gives any maximum of the density on a bond between two like atoms of a non-metal or metalloid to those atoms.", "Electrons between the atoms, as in an electride, count as an atom's unless the density has a maximum there.", "The values leave out spin–orbit coupling."], "structure": {"origin_choice": 2, "cell": {"a": 11.523}, "sites": [["Ti", "48f", 0.4426, 0.125, 0.125], ["Pt", "16c", 0, 0, 0], ["Al", "32e", 0.2097, 0.2097, 0.2097], ["N", "16d", 0.5, 0.5, 0.5]], "relaxed_in": "r²SCAN", "starting_structure": "a guess, made by putting other elements into another crystal's structure, and relaxing or resizing it with learned potentials"}, "values": {"mean_charges_e": {"Ti": 1.34, "Pt": -4.2, "Al": 1.05, "N": -1.92}, "mean_basin_volumes_Å3": {"Ti": 10.7, "Pt": 32.0, "Al": 9.7, "N": 12.2}}, "ground_state": {"method": "r²SCAN", "program": "our DFT code", "energy_above_hull_meV_per_atom": 0, "magnetic_order": "none"}, "run_times": {"this_property": ["Our DFT code, r²SCAN single point with Bader charges (28 atoms, 6×6×6 k-mesh): 2.1 min on 4 vCPUs (Intel Xeon)."]}}